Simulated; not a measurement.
{"formula": "K2Al(IO3)6", "space_group": "R-3", "property": "Bader charges", "method": {"name": "r²SCAN, with Bader's analysis of the density", "program": "our DFT code", "known_error": "In our tests on over 100 crystals, our DFT code's and VASP's mean charges of an element differed by 0.01 e in the median, and by about 0.3 e at most, in perchlorates, where our DFT code's match a calculation with all the electrons."}, "notes": ["Sites are numbered by element in the order of the structure's list, and are given only where an element's atoms differ by 0.05 e or more.", "A Bader charge is not an oxidation state: in a salt it's usually smaller, and in an alloy it also counts how the atoms share the space.", "Our own script averages the atoms' charges, and gives any maximum of the density on a bond between two like atoms of a non-metal or metalloid to those atoms.", "Electrons between the atoms, as in an electride, count as an atom's unless the density has a maximum there.", "The values leave out spin–orbit coupling.", "The remaining notes are on the crystal's structure and ground state.", "Without a U, r²SCAN can turn an insulating oxide or halide with moments into a metal.", "r²SCAN can give a metal moments that are too large, or that the real one lacks, and can choose the wrong order."], "caution": "The crystal's structure or ground state is in some doubt; see the notes after the results.", "structure": {"cell": {"a": 11.211, "c": 11.182}, "sites": [["K", "6c", 0, 0, 0.3252], ["Al", "3a", 0, 0, 0], ["I", "18f", 0.023, 0.4093, 0.775], ["O", "18f", 0.0473, 0.5689, 0.3654], ["O", "18f", 0.0661, 0.5414, 0.1194], ["O", "18f", 0.0682, 0.1541, 0.1046]], "relaxed_in": "r²SCAN", "starting_structure": "a guess, made by putting other elements into another crystal's structure, and relaxing or resizing it with learned potentials"}, "values": {"mean_charges_e": {"K": 0.9, "Al": 2.61, "I": 2.74, "O": -1.16}, "charges_of_unlike_sites_e": {"O1": -1.11, "O2": -1.1, "O3": -1.26}, "mean_basin_volumes_Å3": {"K": 19.5, "Al": 3.2, "I": 15.7, "O": 15.0}}, "ground_state": {"method": "r²SCAN", "program": "our DFT code", "energy_above_hull_meV_per_atom": 18, "magnetic_order": "ferromagnetic", "kind_of_order_is_decided_in_this_method": false}, "notes_on_the_results": {"notes": ["The remaining notes are on the crystal's structure and ground state.", "The magnetic order is undecided, since no order with opposed spins was tried.", "The ground state's Fermi level lies about 0.1 eV below a gap of about 3.7 eV, with 1 hole between them for every 27 atoms. A functional without exact exchange, or a high symmetry, can spread out a carrier that the real crystal traps."]}, "run_times": {"this_property": ["Our DFT code, r²SCAN single point with Bader charges (27 atoms, 250 k-points, spin-polarised): 38 s on 16 vCPUs (AMD EPYC)."]}}